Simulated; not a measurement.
{"formula": "Rb4Co2S5", "space_group": "P-1", "property": "Bader charges", "method": {"name": "r²SCAN+rVV10, with Bader's analysis of the density", "program": "our DFT code", "known_error": "In our tests on over 100 crystals, our DFT code's and VASP's mean charges of an element differed by 0.01 e in the median, and by about 0.3 e at most, in perchlorates, where our DFT code's match a calculation with all the electrons."}, "notes": ["Sites are numbered by element in the order of the structure's list, and are given only where an element's atoms differ by 0.05 e or more.", "A Bader charge is not an oxidation state: in a salt it's usually smaller, and in an alloy it also counts how the atoms share the space.", "Our own script averages the atoms' charges, and gives any maximum of the density on a bond between two like atoms of a non-metal or metalloid to those atoms.", "The remaining notes are on the crystal's structure and ground state.", "r²SCAN's large moments can open a gap in a chalcogenide or pnictide of Fe, Co or Ni that is really a metal, as FeSe is, though a real gap may also be over twice as wide.", "r²SCAN+rVV10 can choose the wrong magnetic order, or give one to a crystal that really has none."], "values": {"mean_charges_e": {"Rb": 0.81, "Co": 0.9, "S": -1.01}, "charges_of_unlike_sites_e": {"S1": -0.9, "S2": -1.08, "S3": -0.97, "S4": -1.01, "S5": -1.09}, "mean_basin_volumes_Å3": {"Rb": 27.8, "Co": 12.0, "S": 33.3}}, "structure": {"cell": {"a": 7.184, "b": 8.51, "c": 10.276, "alpha": 77.14, "beta": 85.94, "gamma": 80.77}, "sites": [["Rb", "2i", 0.043, 0.1175, 0.2441], ["Rb", "2i", 0.2168, 0.5727, 0.3682], ["Rb", "2i", 0.4111, 0.7888, 0.9928], ["Rb", "2i", 0.4179, 0.8269, 0.5873], ["Co", "2i", 0.0899, 0.4182, 0.9058], ["Co", "2i", 0.2716, 0.227, 0.7116], ["S", "2i", 0.0935, 0.1621, 0.9], ["S", "2i", 0.1418, 0.1921, 0.5377], ["S", "2i", 0.2058, 0.4536, 0.0892], ["S", "2i", 0.2625, 0.4937, 0.7198], ["S", "2i", 0.4475, 0.9096, 0.2617]], "relaxed_in": "r²SCAN+rVV10", "starting_structure": "a guess, made by putting other elements into another crystal's structure, and relaxing or resizing it with learned potentials"}, "ground_state": {"method": "r²SCAN+rVV10", "program": "our DFT code", "energy_above_hull_meV_per_atom": 12, "magnetic_order": "antiferromagnetic"}, "run_times": {"this_property": ["Our DFT code, r²SCAN+rVV10 single point with Bader charges (22 atoms, 72 k-points, spin-polarised): 4.2 min on 16 vCPUs (Intel Xeon)."]}}